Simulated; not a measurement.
{"reaction": "MoCl5 + Si(NH2)(OSiH3)3 → Mo(NHSi(OSiH3)3)Cl4 + HCl", "site": "Si(NH2)(OSiH3)3 stands for an amino group on oxide. The surface is silicon oxynitride.", "what": "Exchange. It breaks Mo–Cl and H–N, and makes Mo–N and H–Cl.", "about": "In area-selective deposition, unwanted growth often starts at a few sites or flaws of the surface that should stay bare. This is one first reaction at such a site, of a precursor, a fragment of one, an inhibitor, a co-reactant or a by-product. The second reactant is a small molecule that stands for one site of a surface, and its other groups only cap the bonds that would go on into the solid. It's free in the gas, so it lacks the solid's stiffness, crowding and neighbouring sites, and a cap that bends round and binds can set a value or a trend. Each molecule is taken as a monomer, though some dimerise, as many of Al's do. The entropies and rates are those of two free molecules, so they don't give a chance of sticking to a surface. The reaction was listed by rule, so the same pair may react faster in another way, and its molecules may never have been made. A complex may be held by a cap, and needn't be the lowest. Formulas show which atoms were joined at the start, and no multiple bonds.", "method": {"program": "PySCF 2.15.1, in Gaussian basis sets with density fitting. Elements beyond Kr have scalar-relativistic core potentials, and lighter ones no relativity.", "search": "The learned potential OrbMol-v2 searched each molecule's shapes, conformers and spins. It sought the path from random guesses with the bonds half made, and by drawing the free molecules together, and followed each saddle down on both sides. Isomers of one complex are taken to interconvert freely.", "structures": "The lowest few forms of each molecule and the lowest path's saddles were relaxed in ωB97X-D3(BJ), in def2-TZVP with def2-SVP on C and H. So were that path's intermediates, and the reactants' complex and the deepest one where the potential binds them by over 34 kJ/mol, in one whole spin. That functional also gave the harmonic vibrations (by finite differences), the dipoles, the Mayer bond orders and the Hirshfeld charges, whose free atoms are spherical, spin-restricted Hartree–Fock ones.", "energies": "Single points on those structures in def2-TZVPD, with no counterpoise correction. ωB97M-V is the main method, and each molecule has the spin that is lowest in it. Open shells are unrestricted, and so is a singlet saddle, pair's complex or molecule with a partly filled d shell, where ωB97X-D3(BJ) finds that lower. Those states were tested for stability only in that functional, from which the others start. The d⁰ molecules of Cr, Ru and Os were tested too, unless a doubt says otherwise, but are taken as open shells only where all four functionals prefer that by 8 kJ/mol or more, since exact exchange favours it. Other singlet molecules are restricted and untested. r²SCAN has no exact exchange, and usually puts barriers too low. Spin–orbit coupling is left out, but for the levels of free O, OH and halogen atoms, which are from separate first-order PBE0 runs in our DFT code.", "thermal_terms": "Ideal gases at 1 bar, of rigid rotors with unscaled harmonic vibrations, each in one conformer. The entropy of modes under about 100 cm⁻¹ is damped by Grimme's formula. All the methods share these terms.", "rates": "Transition-state theory from the free reactants over each saddle, with Eckart's tunnelling. That is in series with their meeting, as hard spheres 5 Å across, and with the products' parting, by detailed balance with such a meeting (or for a single product, with its falling apart at kT/h). They're forward rates, in the limit of high pressure, with any complex in a steady state. An error of 10 kJ/mol changes one eightfold at 300 °C. The shared entropies' error can be tenfold too, and isn't in the spread."}, "known_errors": ["Against measurements on small molecules, ωB97M-V missed three of our five marks. Its reaction enthalpies are off by 7 kJ/mol on average (8%) in 27 cases with no transition metal, which passed, and by 20 (24%) in 14 with one, which missed. Its 16 rates of abstraction are off threefold on average, which passed. Its 12 other rates are off twentyfold, and their changes between like cases by 106%, which missed. The worst are its only two of transition metals: Ti(NMe2)4 with NH3 is ten million times too slow, for no known reason, and Fe(CO)4 with H2, which changes spin, 20,000 times too fast. Its 20 activation energies are off by 7 kJ/mol (42%), which missed. In that order CCSD(T), which lacks that Ti case, is off by 6%, 16%, elevenfold, eightfold and 21%. Four more cases have no calculated rate. Nearly all the rates are of silanes and germanes, and none is of Mo, W, Ru, Rh or Ir, nor of an exchange between centres, a silylation, an addition to an oxo or a transfer of O.", "In 47 random cases with a rate, most of them small, a separate search from other random starts gave one over ten times higher in 1 (2%), by 300,000 times, and over ten times lower in 2.", "DFT refines only the potential's lowest saddle for a stage, unless that fails. ", "No site's model was checked against a measurement on a surface. So a small difference between two sites may be chance."], "molecules": {"MoCl5": {"spin": "doublet", "reacting_bonds": ["Mo–Cl 2.28 Å, order 1.13"], "charges_e": ["Mo +0.65"], "dipole_D": 1.23, "symmetry_number": 2}, "Si(NH2)(OSiH3)3": {"spin": "singlet", "reacting_bonds": ["H–N 1.01 Å, order 0.93"], "dipole_D": 1.16, "symmetry_number": 1}, "Mo(NHSi(OSiH3)3)Cl4": {"spin": "doublet", "reacting_bonds": ["Mo–N 1.86 Å, order 1.28"], "charges_e": ["Mo +0.72"], "dipole_D": 1.63, "symmetry_number": 1}, "HCl": {"spin": "singlet", "reacting_bonds": ["H–Cl 1.28 Å, order 0.99"], "dipole_D": 1.26, "symmetry_number": 1}}, "reaction_enthalpy_at_298_K_kJ_mol": {"ωB97M-V": -36.2, "PW6B95-D3(BJ)": -35.1, "PBE0-D3(BJ)": -31.7, "r²SCAN-D4": -23.9, "range": "12.3 kJ/mol, 39% of their mean size", "signs": "agree"}, "of_which_zero_point_kJ_mol": -7.7, "reaction_entropy_at_298_K_J_mol_K": -67.4, "ωB97M-V_reaction_free_energy_at_1_bar_kJ_mol": {"100 °C": -10.9, "200 °C": -4.0, "300 °C": 2.8, "400 °C": 9.5}, "paths": [{"whole_spin": "doublet", "tries": 224, "path": "The lowest found. A lower one may exist.", "stages": [{"saddle_between": "the reactants' complex and the products' complex, by descents on the potential, whose saddle is like this one", "imaginary_mode_cm-1": "597i", "enthalpy_over_the_free_reactants_at_298_K_kJ_mol": {"ωB97M-V": 5.4, "PW6B95-D3(BJ)": 0.1, "PBE0-D3(BJ)": -2.1, "r²SCAN-D4": 2.5, "range": "7.5 kJ/mol, of values near zero", "signs": "differ"}, "of_which_zero_point_kJ_mol": -7.0, "entropy_at_298_K_J_mol_K": -216.9, "parting": ["Mo–Cl 2.76 Å, order 0.50", "H–N 1.52 Å, order 0.16"], "forming": ["Mo–N 2.00 Å, order 0.86", "H–Cl 1.40 Å, order 0.71"], "charge_on_the_first_reactants_atoms_e": 0.09, "spin_on_them": 0.99, "structure_Å": "Mo 0.00 0.00 0.00; Cl 0.94 1.97 -0.70; Cl 1.40 -0.30 1.70; Cl -1.11 -1.99 0.30; Cl -1.72 1.10 0.87; Cl 2.01 -1.43 -1.24; N -0.42 -0.26 -1.94; H -0.16 0.56 -2.48; H 0.87 -1.05 -1.96; Si -1.75 -1.12 -2.68; O -1.44 -2.69 -2.83; Si -1.03 -4.18 -2.29; H -1.09 -5.09 -3.46; H 0.34 -4.17 -1.74; H -2.00 -4.64 -1.26; O -3.13 -0.84 -1.91; Si -4.28 -1.51 -0.93; H -4.06 -2.98 -0.83; H -4.22 -0.89 0.41; H -5.60 -1.25 -1.54; O -1.82 -0.45 -4.16; Si -2.47 -0.92 -5.60; H -3.73 -1.67 -5.37; H -1.51 -1.78 -6.33; H -2.75 0.31 -6.39"}], "lowest_complexes_found": [{"what": "the reactants' complex", "enthalpy_over_the_free_reactants_at_298_K_kJ_mol": {"ωB97M-V": -101.6, "PW6B95-D3(BJ)": -109.0, "PBE0-D3(BJ)": -103.0, "r²SCAN-D4": -95.4, "range": "13.6 kJ/mol, 13% of their mean size", "signs": "agree"}, "entropy_at_298_K_J_mol_K": -217.2, "parting": ["Mo–Cl 2.26 Å, order 1.15", "H–N 1.02 Å, order 0.91"], "forming": ["Mo–N 2.27 Å, order 0.48", "H–Cl 2.63 Å, order 0.00"], "charge_on_the_first_reactants_atoms_e": -0.07, "spin_on_them": 0.98}]}], "rates": {"°C": [100, 200, 300, 400], "log10_rate_constant_cm3_per_molecule_and_s": {"ωB97M-V": [-18.5, -18.2, -18.0, -17.8], "PW6B95-D3(BJ)": [-17.8, -17.6, -17.5, -17.4], "PBE0-D3(BJ)": [-17.5, -17.4, -17.4, -17.3], "r²SCAN-D4": [-18.1, -17.9, -17.7, -17.6], "range": [1.0, 0.8, 0.6, 0.5]}, "ωB97M-V_log10_chance_per_collision": [-8.8, -8.6, -8.4, -8.3], "ωB97M-V_limited_at_300_°C_by": "a saddle", "ωB97M-V_tunnelling_factor_at_the_highest_saddle": [1.2, 1.2, 1.1, 1.1]}, "run_times": ["search over shapes, conformers and spins, with the learned potential OrbMol-v2, 4 runs (2 to 23 atoms): 10 to 177 s each on 4 vCPUs (AMD EPYC, Intel Xeon).", "ωB97X-D3(BJ) relaxations and vibrations, and single points in four functionals, in PySCF, 2 runs (6 to 19 atoms): 1,183 to 1,621 s each on 16 vCPUs (AMD EPYC).", "ωB97X-D3(BJ) relaxations and vibrations, and single points in four functionals, in PySCF (23 atoms): 10,986 s on 32 vCPUs (AMD EPYC).", "ωB97X-D3(BJ) relaxations and vibrations, and single points in four functionals, in PySCF (2 atoms): 8 s on 4 vCPUs (AMD EPYC).", "search for a reaction's path, with the learned potential OrbMol-v2, 2 runs (25 atoms): 704 to 1,003 s each on 16 vCPUs (AMD EPYC).", "ωB97X-D3(BJ) saddle search and vibrations, and single points in four functionals, in PySCF (25 atoms): 10,498 s on 32 vCPUs (AMD EPYC).", "ωB97X-D3(BJ) relaxation of a complex, its vibrations, and single points in four functionals, in PySCF (25 atoms): 16,778 s on 32 vCPUs (AMD EPYC)."]}